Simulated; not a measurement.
{"formula": "BaNiGa3", "space_group": "Cmcm", "property": "orbital make-up of the electronic states", "method": {"name": "r²SCAN, with Löwdin's projections of the states", "program": "our DFT code", "known_error": "In our tests on 61 crystals, our DFT code and VASP agreed within 0.05 eV on a centre and 1 point on a share nine times in ten, but another choice of orbitals often changes a share by 10 to 60% of itself, and typically moves a centre by 0.1 eV, or by 0.3 for an early metal's d and 0.7 for a metal's p."}, "notes": ["Our DFT code projects the states on free atoms' orbitals, made orthogonal by Löwdin's method, and our own script averages over energy, so counts and shares are approximate.", "A shell's centre is the mean energy of the middle 80% of its filled states, over all its element's atoms, and its marks are the means around their 10% and 90% points. Its count includes its share of the bonds, so a formally empty shell has one too.", "Energies are from the Fermi level, and states are counted down to −12 eV, or −17 for Ba 5p, Ga 4s and Ga 4p. A shell may have gaps between its marks, so its centre is a mean and needn't be a level. Weight in a distant band can pull a mark far out, and the centre too.", "Densities of states are of both spins, and are converged to about 5%, except beside narrow peaks and in dips. Those at the Fermi level are averaged over about 0.1 eV, so beside a steep edge they take in its tail.", "The rest of the states lies in shells that aren't named, such as most elements' outer s, or in no orbital, as between the atoms. Most metals' empty p shells aren't projected on, so their neighbours' counts and shares take in part of that weight.", "The empty d shell of Ba is projected on for the shares, and not for the counts.", "The d shell of Ba is wide enough to take in part of the neighbours' states, so its weight at the Fermi level can be too high.", "These states are calculated without spin–orbit coupling, which would split Ba 5p."], "values": {"filled_shells": {"Ba 5p": {"electrons_per_atom": 5.9, "centre_eV": -13.09, "lower_mark_eV": -13.3, "upper_mark_eV": -11.4}, "Ni 3d": {"electrons_per_atom": 8.9, "centre_eV": -1.67, "lower_mark_eV": -2.5, "upper_mark_eV": -0.9}, "Ga 4s": {"electrons_per_atom": 1.3, "centre_eV": -5.91, "lower_mark_eV": -8.6, "upper_mark_eV": -2.3}, "Ga 4p": {"electrons_per_atom": 2.3, "centre_eV": -2.68, "lower_mark_eV": -8.3, "upper_mark_eV": -0.4}}, "states_at_the_fermi_level_per_eV_per_atom": 0.51, "mean_states_per_eV_per_atom_in_ranges_from_the_fermi_level": {"−1.5 to 0 eV": 0.85, "−0.3 to 0 eV": 0.57, "0 to 0.3 eV": 0.48, "0 to 1.5 eV": 0.39}, "shares_at_the_fermi_level_percent": {"Ga 4p": 49, "Ni 3d": 20, "Ba 5d": 20, "Ga 4s": 5, "the rest": 6}, "states_at_the_fermi_level_per_eV_per_atom_of_its_element": {"Ba 5d": 0.5, "Ni 3d": 0.52, "Ga 4s": 0.045, "Ga 4p": 0.41}}, "structure": {"cell": {"a": 6.375, "b": 10.318, "c": 6.351}, "sites": [["Ba", "4c", 0, 0.2356, 0.25], ["Ni", "4c", 0, 0.6217, 0.25], ["Ga", "4c", 0, 0.8599, 0.25], ["Ga", "8e", 0.2842, 0, 0]], "relaxed_in": "r²SCAN", "starting_structure": "a guess, made by putting other elements into a structure that a learned potential had relaxed, and scaling its cell"}, "ground_state": {"method": "r²SCAN", "program": "our DFT code", "energy_above_hull_meV_per_atom": 104, "magnetic_order": "none"}, "notes_on_the_results": {"notes": ["Within 1.5 eV of the Fermi level the density of states, per eV and atom and averaged over about 0.1 eV, is highest (2.26) at the lower end of that range. Within 1.5 eV of the Fermi level it is lowest (0.25) at +1.25 eV."]}, "run_times": {"this_property": ["Our DFT code, r²SCAN single point with density of states, 2 runs (10 atoms, 294 k-points, 1,584-point k-mesh for the density of states): 35 to 39 s each on 16 vCPUs (AMD EPYC).", "Of these, the runs added for the analysis of the shells (methods run: r²SCAN) used 9.3 vCPU-minutes.", "Of these, the runs added for the analysis of the Fermi level (methods run: r²SCAN) used 10 vCPU-minutes.", "A calculation may also rest on runs that weren't added for it."]}}